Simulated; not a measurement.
{"series": "Interstitials diffusing along the Σ9 (221)[1-10] symmetric tilt boundary of CoSi2 (fluorite)", "what_changes": "the moving element", "about": "These values are gathered from the members' own records, and the series may have further members that aren't given here. A pair of members is compared in the methods that have both. The methods disagree on it if two put it in opposite orders, each by more than any stated margin, and it's otherwise too close to tell if one is within that margin. Signs are counted likewise. A percentage is null where the mean size is within the margin. Agreement between methods doesn't show that they're right.", "quantities": [{"quantity": "migration barrier in the easiest direction, in eV", "methods_and_checks": ["r²SCAN forms and saddles in the DFT code, from a learned potential's search, with the other methods as single points on those structures, scaled to their own lattices. They're at 0 K, with one defect in a small periodic cell. Each migration barrier counts from the lowest state in its own cell, so a boundary that binds the mover can have a higher one than the crystal and still carry more. A migration barrier leaves out the cost of forming the defect. Antisites weren't sought beside a guest, while one of the host's own defects stands for any small group that was found with that atom less or more. Too few measurements could be compared to pass or fail our migration barriers in conducting compounds. The mean error of r²SCAN was 1.56 eV for 3 loosely measured activation energies of guests in films of TiN (205% of their size, with all of ours too high). Such measurements disagree widely, and a film may have open gaps between its grains. "], "members": [{"member": "H as an interstitial", "r²SCAN": 0.65, "PBEsol": 0.67, "RPBE": 0.59}, {"member": "C as an interstitial", "note": "At the boundary its lowest form is C on Co and what that has displaced, which in r²SCAN is 0.02 eV under the lowest listed one with no antisite. In the perfect crystal its lowest form is C on Co and what that has displaced, which in r²SCAN is 0.90 eV under the lowest listed one with no antisite. For C as an interstitial, at the boundary: its lowest form has an atom on another element's site, and might come apart. Such forms weren't sought systematically, so other cells may have one that was missed. Its routes don't pass that form, so its barriers assume equilibrium between the forms, and leaving it may take more. For C as an interstitial, at the boundary: its lowest form also has Co of the clean cell over 0.7 Å from any site, as when the guest pushes an atom aside or takes its place.", "r²SCAN": 0.75, "PBEsol": 0.81, "RPBE": 0.68}, {"member": "O as an interstitial", "r²SCAN": 1.07, "PBEsol": 0.89, "RPBE": 0.99}, {"member": "the Si interstitial", "note": "In the perfect crystal its lowest form is Si on Co and what that has displaced, which in r²SCAN is 0.97 eV under the lowest listed one with no antisite.", "r²SCAN": 0.73, "PBEsol": 0.73, "RPBE": 0.6}, {"member": "the Co interstitial", "r²SCAN": 1.79, "PBEsol": 1.59, "RPBE": 1.39}], "agreement": {"margin": 0.05, "all methods": {"on_each_member's_sign": {"agree": 5, "disagree": 0}, "on_each_pair's_order": {"agree": 8, "disagree": 0, "too_close_to_tell": 2}}, "PBEsol against r²SCAN": {"on_each_member's_sign": {"agree": 5, "disagree": 0}, "on_each_pair's_order": {"agree": 9, "disagree": 0, "too_close_to_tell": 1}, "mean_difference": -0.06, "mean_absolute_difference_as_percent_of_the_mean_size": 9.2, "mean_absolute_difference_in_changes_between_members_as_percent_of_their_mean_size": 27.5}, "RPBE against r²SCAN": {"on_each_member's_sign": {"agree": 5, "disagree": 0}, "on_each_pair's_order": {"agree": 8, "disagree": 0, "too_close_to_tell": 2}, "mean_difference": -0.148, "mean_absolute_difference_as_percent_of_the_mean_size": 14.8, "mean_absolute_difference_in_changes_between_members_as_percent_of_their_mean_size": 28.2}}}, {"quantity": "segregation energy of the lowest state, in eV (negative where it's bound)", "methods_and_checks": [{"for": ["H as an interstitial", "C as an interstitial", "O as an interstitial", "the Co interstitial"], "about": "r²SCAN forms and saddles in the DFT code, from a learned potential's search, with the other methods as single points on those structures, scaled to their own lattices. They're at 0 K, with one defect in a small periodic cell. Each migration barrier counts from the lowest state in its own cell, so a boundary that binds the mover can have a higher one than the crystal and still carry more. A migration barrier leaves out the cost of forming the defect. Antisites weren't sought beside a guest, while one of the host's own defects stands for any small group that was found with that atom less or more. Too few measurements could be compared to pass or fail our migration barriers in conducting compounds. The mean error of r²SCAN was 1.56 eV for 3 loosely measured activation energies of guests in films of TiN (205% of their size, with all of ours too high). Such measurements disagree widely, and a film may have open gaps between its grains. "}, {"for": ["the Si interstitial"], "about": "r²SCAN forms and saddles in the DFT code, from a learned potential's search, with the other methods as single points on those structures, scaled to their own lattices. They're at 0 K, with one defect in a small periodic cell. Each migration barrier counts from the lowest state in its own cell, so a boundary that binds the mover can have a higher one than the crystal and still carry more. A migration barrier leaves out the cost of forming the defect. Antisites weren't sought beside a guest, while one of the host's own defects stands for any small group that was found with that atom less or more. Too few measurements could be compared to pass or fail our migration barriers in conducting compounds. The mean error of r²SCAN was 1.56 eV for 3 loosely measured activation energies of guests in films of TiN (205% of their size, with all of ours too high). Such measurements disagree widely, and a film may have open gaps between its grains. The perfect crystal's energy, from which a segregation energy counts, is corrected to a cell of 324 sites, by r²SCAN's change there, in every method. "}], "members": [{"member": "H as an interstitial", "r²SCAN": -0.7, "PBEsol": -0.68, "RPBE": -0.63}, {"member": "C as an interstitial", "note": "At the boundary its lowest form is C on Co and what that has displaced, which in r²SCAN is 0.02 eV under the lowest listed one with no antisite. In the perfect crystal its lowest form is C on Co and what that has displaced, which in r²SCAN is 0.90 eV under the lowest listed one with no antisite. For C as an interstitial, at the boundary: its lowest form has an atom on another element's site, and might come apart. Such forms weren't sought systematically, so other cells may have one that was missed. Its routes don't pass that form, so its barriers assume equilibrium between the forms, and leaving it may take more. For C as an interstitial, at the boundary: its lowest form also has Co of the clean cell over 0.7 Å from any site, as when the guest pushes an atom aside or takes its place. For C as an interstitial, in the perfect crystal: its lowest form has an atom on another element's site, and might come apart. Such forms weren't sought systematically, so other cells may have one that was missed. In r²SCAN, at the relaxations' settings, it lies 0.82 eV under the lowest relaxed form with none, from which its barriers would be that much lower. Its routes don't pass that form, so its barriers assume equilibrium between the forms, and leaving it may take more. For C as an interstitial, in the perfect crystal: its lowest form also has Co of the clean cell over 0.7 Å from any site, as when the guest pushes an atom aside or takes its place. ", "r²SCAN": -0.49, "PBEsol": -0.49, "RPBE": -0.63}, {"member": "O as an interstitial", "r²SCAN": -1.18, "PBEsol": -1.23, "RPBE": -1.25}, {"member": "the Si interstitial", "note": "In the perfect crystal its lowest form is Si on Co and what that has displaced, which in r²SCAN is 0.97 eV under the lowest listed one with no antisite. For the Si interstitial, in the perfect crystal: its lowest form has an atom on another element's site, and might come apart.", "r²SCAN": -0.19, "PBEsol": -0.41, "RPBE": -0.31}, {"member": "the Co interstitial", "r²SCAN": -0.01, "PBEsol": -0.05, "RPBE": -0.05}], "agreement": {"margin": 0.05, "all methods": {"on_each_member's_sign": {"agree": 4, "disagree": 0, "too_close_to_tell": 1}, "on_each_pair's_order": {"agree": 9, "disagree": 0, "too_close_to_tell": 1}}, "PBEsol against r²SCAN": {"on_each_member's_sign": {"agree": 4, "disagree": 0, "too_close_to_tell": 1}, "on_each_pair's_order": {"agree": 10, "disagree": 0}, "mean_difference": -0.058, "mean_absolute_difference_as_percent_of_the_mean_size": 12.8, "mean_absolute_difference_in_changes_between_members_as_percent_of_their_mean_size": 18.6}, "RPBE against r²SCAN": {"on_each_member's_sign": {"agree": 4, "disagree": 0, "too_close_to_tell": 1}, "on_each_pair's_order": {"agree": 9, "disagree": 0, "too_close_to_tell": 1}, "mean_difference": -0.06, "mean_absolute_difference_as_percent_of_the_mean_size": 17.1, "mean_absolute_difference_in_changes_between_members_as_percent_of_their_mean_size": 17.5}}}, {"quantity": "migration barrier in the easiest direction less the perfect crystal's, in eV", "methods_and_checks": ["r²SCAN forms and saddles in the DFT code, from a learned potential's search, with the other methods as single points on those structures, scaled to their own lattices. They're at 0 K, with one defect in a small periodic cell. Each migration barrier counts from the lowest state in its own cell, so a boundary that binds the mover can have a higher one than the crystal and still carry more. A migration barrier leaves out the cost of forming the defect. Antisites weren't sought beside a guest, while one of the host's own defects stands for any small group that was found with that atom less or more. Too few measurements could be compared to pass or fail our migration barriers in conducting compounds. The mean error of r²SCAN was 1.56 eV for 3 loosely measured activation energies of guests in films of TiN (205% of their size, with all of ours too high). Such measurements disagree widely, and a film may have open gaps between its grains. "], "members": [{"member": "H as an interstitial", "r²SCAN": 0.45, "PBEsol": 0.37, "RPBE": 0.37}, {"member": "C as an interstitial", "note": "At the boundary its lowest form is C on Co and what that has displaced, which in r²SCAN is 0.02 eV under the lowest listed one with no antisite. In the perfect crystal its lowest form is C on Co and what that has displaced, which in r²SCAN is 0.90 eV under the lowest listed one with no antisite. For C as an interstitial, at the boundary: its lowest form has an atom on another element's site, and might come apart. Such forms weren't sought systematically, so other cells may have one that was missed. Its routes don't pass that form, so its barriers assume equilibrium between the forms, and leaving it may take more. For C as an interstitial, at the boundary: its lowest form also has Co of the clean cell over 0.7 Å from any site, as when the guest pushes an atom aside or takes its place. For C as an interstitial, in the perfect crystal: its lowest form has an atom on another element's site, and might come apart. Such forms weren't sought systematically, so other cells may have one that was missed. In r²SCAN, at the relaxations' settings, it lies 0.82 eV under the lowest relaxed form with none, from which its barriers would be that much lower. Its routes don't pass that form, so its barriers assume equilibrium between the forms, and leaving it may take more. For C as an interstitial, in the perfect crystal: its lowest form also has Co of the clean cell over 0.7 Å from any site, as when the guest pushes an atom aside or takes its place. ", "r²SCAN": -0.77, "PBEsol": -0.73, "RPBE": -0.5}, {"member": "O as an interstitial", "r²SCAN": -0.09, "PBEsol": 0.0, "RPBE": 0.11}, {"member": "the Si interstitial", "note": "In the perfect crystal its lowest form is Si on Co and what that has displaced, which in r²SCAN is 0.97 eV under the lowest listed one with no antisite. For the Si interstitial, in the perfect crystal: its lowest form has an atom on another element's site, and might come apart.", "r²SCAN": -2.3, "PBEsol": -2.05, "RPBE": -2.01}, {"member": "the Co interstitial", "r²SCAN": -0.91, "PBEsol": -0.99, "RPBE": -0.94}], "agreement": {"margin": 0.05, "all methods": {"on_each_member's_sign": {"agree": 4, "disagree": 1}, "on_each_pair's_order": {"agree": 10, "disagree": 0}}, "PBEsol against r²SCAN": {"on_each_member's_sign": {"agree": 4, "disagree": 0, "too_close_to_tell": 1}, "on_each_pair's_order": {"agree": 10, "disagree": 0}, "mean_difference": 0.044, "mean_absolute_difference_as_percent_of_the_mean_size": 11.9, "mean_absolute_difference_in_changes_between_members_as_percent_of_their_mean_size": 13.1}, "RPBE against r²SCAN": {"on_each_member's_sign": {"agree": 4, "disagree": 1}, "on_each_pair's_order": {"agree": 10, "disagree": 0}, "mean_difference": 0.13, "mean_absolute_difference_as_percent_of_the_mean_size": 19.2, "mean_absolute_difference_in_changes_between_members_as_percent_of_their_mean_size": 16.5}}}, {"quantity": "activation energy of that mover's dilute flux in the easiest direction less the perfect crystal's, in eV (with the segregation energy counted)", "methods_and_checks": [{"for": ["H as an interstitial", "C as an interstitial", "O as an interstitial", "the Co interstitial"], "about": "r²SCAN forms and saddles in the DFT code, from a learned potential's search, with the other methods as single points on those structures, scaled to their own lattices. They're at 0 K, with one defect in a small periodic cell. Each migration barrier counts from the lowest state in its own cell, so a boundary that binds the mover can have a higher one than the crystal and still carry more. A migration barrier leaves out the cost of forming the defect. Antisites weren't sought beside a guest, while one of the host's own defects stands for any small group that was found with that atom less or more. Too few measurements could be compared to pass or fail our migration barriers in conducting compounds. The mean error of r²SCAN was 1.56 eV for 3 loosely measured activation energies of guests in films of TiN (205% of their size, with all of ours too high). Such measurements disagree widely, and a film may have open gaps between its grains. "}, {"for": ["the Si interstitial"], "about": "r²SCAN forms and saddles in the DFT code, from a learned potential's search, with the other methods as single points on those structures, scaled to their own lattices. They're at 0 K, with one defect in a small periodic cell. Each migration barrier counts from the lowest state in its own cell, so a boundary that binds the mover can have a higher one than the crystal and still carry more. A migration barrier leaves out the cost of forming the defect. Antisites weren't sought beside a guest, while one of the host's own defects stands for any small group that was found with that atom less or more. Too few measurements could be compared to pass or fail our migration barriers in conducting compounds. The mean error of r²SCAN was 1.56 eV for 3 loosely measured activation energies of guests in films of TiN (205% of their size, with all of ours too high). Such measurements disagree widely, and a film may have open gaps between its grains. The perfect crystal's energy, from which a segregation energy counts, is corrected to a cell of 324 sites, by r²SCAN's change there, in every method. "}], "members": [{"member": "H as an interstitial", "r²SCAN": -0.25, "PBEsol": -0.31, "RPBE": -0.26}, {"member": "C as an interstitial", "note": "At the boundary its lowest form is C on Co and what that has displaced, which in r²SCAN is 0.02 eV under the lowest listed one with no antisite. In the perfect crystal its lowest form is C on Co and what that has displaced, which in r²SCAN is 0.90 eV under the lowest listed one with no antisite. For C as an interstitial, at the boundary: its lowest form has an atom on another element's site, and might come apart. Such forms weren't sought systematically, so other cells may have one that was missed. Its routes don't pass that form, so its barriers assume equilibrium between the forms, and leaving it may take more. For C as an interstitial, at the boundary: its lowest form also has Co of the clean cell over 0.7 Å from any site, as when the guest pushes an atom aside or takes its place. For C as an interstitial, in the perfect crystal: its lowest form has an atom on another element's site, and might come apart. Such forms weren't sought systematically, so other cells may have one that was missed. In r²SCAN, at the relaxations' settings, it lies 0.82 eV under the lowest relaxed form with none, from which its barriers would be that much lower. Its routes don't pass that form, so its barriers assume equilibrium between the forms, and leaving it may take more. For C as an interstitial, in the perfect crystal: its lowest form also has Co of the clean cell over 0.7 Å from any site, as when the guest pushes an atom aside or takes its place. ", "r²SCAN": -1.25, "PBEsol": -1.22, "RPBE": -1.13}, {"member": "O as an interstitial", "r²SCAN": -1.26, "PBEsol": -1.23, "RPBE": -1.15}, {"member": "the Si interstitial", "note": "In the perfect crystal its lowest form is Si on Co and what that has displaced, which in r²SCAN is 0.97 eV under the lowest listed one with no antisite. For the Si interstitial, in the perfect crystal: its lowest form has an atom on another element's site, and might come apart.", "r²SCAN": -2.49, "PBEsol": -2.47, "RPBE": -2.32}, {"member": "the Co interstitial", "r²SCAN": -0.92, "PBEsol": -1.05, "RPBE": -0.99}], "agreement": {"margin": 0.05, "all methods": {"on_each_member's_sign": {"agree": 5, "disagree": 0}, "on_each_pair's_order": {"agree": 9, "disagree": 0, "too_close_to_tell": 1}}, "PBEsol against r²SCAN": {"on_each_member's_sign": {"agree": 5, "disagree": 0}, "on_each_pair's_order": {"agree": 9, "disagree": 0, "too_close_to_tell": 1}, "mean_difference": -0.022, "mean_absolute_difference_as_percent_of_the_mean_size": 4.4, "mean_absolute_difference_in_changes_between_members_as_percent_of_their_mean_size": 8.5}, "RPBE against r²SCAN": {"on_each_member's_sign": {"agree": 5, "disagree": 0}, "on_each_pair's_order": {"agree": 9, "disagree": 0, "too_close_to_tell": 1}, "mean_difference": 0.064, "mean_absolute_difference_as_percent_of_the_mean_size": 7.8, "mean_absolute_difference_in_changes_between_members_as_percent_of_their_mean_size": 12.7}}}]}